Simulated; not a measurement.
{"subject": "Segregation of N to the Σ19 (116)[1-10] symmetric tilt boundary of Mo (bcc)", "series": ["Guests at the Σ19 (116)[1-10] symmetric tilt boundary of Mo (bcc), in which the guest changes", "N at the grain boundaries of Mo (bcc), in which the boundary changes", "N at the Σ19 (116)[1-10] symmetric tilt boundary of bcc metals, in which the host changes"], "method": "Plane-wave PAW r²SCAN, at a cutoff of 510 eV, with no spin–orbit coupling, zero-point energy or entropy. The periodic cell has 108 sites and one guest for every 0.61 nm² of the boundary, 8.2 Å from its images. Its size is fixed, and its second boundary, whose atoms are held, is 14.1 Å away. The learned potential PET-MAD proposed forms at the boundary from 78 starts. r²SCAN relaxed 7 of those forms, mostly the likeliest to be lowest. The perfect crystal, in a cell of 128 sites, was searched likewise. The starts had the guest both on sites and in holes, and an atom that it replaces goes to the perfect crystal. A guest beside a vacancy wasn't tried, and a large one may lie lower there. Relaxations ran to 0.015 eV/Å, looser than the program's default, on 6 k-points with a Gaussian smearing of 0.25 eV. Each energy is a single point on 32 k-points, at a smearing of 0.15 eV, with a search for lower electronic states, extrapolated to no smearing. In those the program solves a few k-points and interpolates to the rest, which isn't its default, and the search's trials take a coarser mesh. The other cells' meshes are about as dense. The other methods are such single points on r²SCAN's lowest structures, scaled to their own volume of Mo: PBEsol (480 eV, lengths × 0.9932) and RPBE (480 eV, lengths × 1.008). Neighbours are an element's atoms up to 1.25 times as far as its nearest. A segregation energy is a form's energy less that of the guest's lowest form in the perfect crystal, so a negative one means that the boundary binds it. Whether the guest would dissolve or precipitate isn't tested.", "known_errors": "In our tests on 14 cases in metals, twice the area moved the lowest segregation energy by 0.04 eV on average (6% of the mean size, and at most 0.20 eV), and the change in the work of separation by 0.05 eV on average (5% of the mean size, and at most 0.39 eV). Harder searches on other potentials found a form over 0.05 eV lower, in the bulk or at the boundary, in none of 40 random cases, and on the faces in 1 of 40.", "lab_check": "This sort missed its lab check, of segregation energies in metals. Differences between guests' enthalpies in one metal were off by 0.43 eV, or 139% of their measured size. The median of three of our higher-energy boundaries stood for a polycrystal. Ours is the lowest site's energy at 0 K, while a measurement is made hot, and averages over many sites.", "clean_boundary": {"method": "r²SCAN", "crystal": "bcc", "sigma": 19, "disorientation_deg": 26.53, "energy_J_m2": 2.155, "excess_volume_A": 0.3, "work_of_separation_J_m2": 4.65, "roomiest_hole_radius_A": 2.23, "roomiest_hole_radius_in_the_bulk_A": 1.76, "repeat_in_coincidence_cells": 1, "found_by": "A search of 2,052 trials on interatomic potentials, ranked by the learned PET-MAD, varied the grains' slide, the boundary's number of atoms and its repeat, at the crystal's composition. r²SCAN relaxed the lowest candidates, and this is the lowest of those that ended soundly, or the simplest that ties with it. Another form lies within 3% of its energy."}, "in_the_perfect_crystal": [{"form": "interstitial", "r²SCAN": {"nearest_site_of_the_clean_cell_A": 1.58, "guest_to_neighbours_A": {"Mo": [1.93, 1.93, 2.19, 2.19, 2.19, 2.19]}, "guest_Voronoi_volume_A3": 9.2, "largest_move_of_the_host_A": 0.35, "guest_Bader_charge_e": -1.54}}, {"form": "in place of Mo", "r²SCAN": {"site_without_the_guest": {"neighbours": "14 Mo at a mean 2.91 Å", "Voronoi_volume_A3": 15.6}, "guest_off_that_site_A": 1.37, "guest_to_neighbours_A": {"Mo": [2.03, 2.12, 2.12, 2.12, 2.12]}, "guest_Voronoi_volume_A3": 12.8, "largest_move_of_the_host_A": 0.25, "guest_Bader_charge_e": -1.41, "above_the_lowest_eV": 1.05}}], "at_the_boundary": [{"form": "interstitial, 0.5 Å from the plane", "such_places_per_nm2": 3.27, "r²SCAN": {"nearest_site_of_the_clean_cell_A": 2.12, "guest_to_neighbours_A": {"Mo": [2.08, 2.09, 2.12, 2.18, 2.19, 2.56]}, "guest_Voronoi_volume_A3": 10.2, "largest_move_of_the_host_A": 0.66, "guest_Bader_charge_e": -1.5, "segregation_energy_eV": -2.09}}, {"form": "interstitial, 2.3 Å from the plane", "such_places_per_nm2": 3.27, "r²SCAN": {"nearest_site_of_the_clean_cell_A": 1.29, "guest_to_neighbours_A": {"Mo": [2.11, 2.12, 2.13, 2.18, 2.18, 2.22]}, "guest_Voronoi_volume_A3": 10.3, "largest_move_of_the_host_A": 0.82, "guest_Bader_charge_e": -1.53, "segregation_energy_eV": -2.08}}, {"form": "interstitial, 1.2 Å from the plane", "such_places_per_nm2": 3.27, "r²SCAN": {"nearest_site_of_the_clean_cell_A": 1.97, "guest_to_neighbours_A": {"Mo": [2.13, 2.13, 2.13, 2.14, 2.14, 2.28]}, "guest_Voronoi_volume_A3": 10.3, "largest_move_of_the_host_A": 0.16, "guest_Bader_charge_e": -1.51, "segregation_energy_eV": -2.01}}, {"form": "interstitial, 0.6 Å from the plane", "such_places_per_nm2": 6.54, "r²SCAN": {"nearest_site_of_the_clean_cell_A": 1.87, "guest_to_neighbours_A": {"Mo": [2.03, 2.06, 2.07, 2.11, 2.11]}, "guest_Voronoi_volume_A3": 11.5, "largest_move_of_the_host_A": 0.22, "guest_Bader_charge_e": -1.44, "segregation_energy_eV": -1.92}}, {"form": "interstitial, 2.8 Å from the plane", "such_places_per_nm2": 3.27, "r²SCAN": {"nearest_site_of_the_clean_cell_A": 1.2, "guest_to_neighbours_A": {"Mo": [2.11, 2.13, 2.13, 2.18, 2.18, 2.19]}, "guest_Voronoi_volume_A3": 10.2, "largest_move_of_the_host_A": 0.92, "guest_Bader_charge_e": -1.53, "segregation_energy_eV": -1.88}}, {"form": "interstitial, on the plane", "such_places_per_nm2": 6.54, "r²SCAN": {"nearest_site_of_the_clean_cell_A": 1.8, "guest_to_neighbours_A": {"Mo": [2.02, 2.03, 2.09, 2.14, 2.15]}, "guest_Voronoi_volume_A3": 11.6, "largest_move_of_the_host_A": 0.26, "guest_Bader_charge_e": -1.44, "segregation_energy_eV": -1.79}}], "lowest_form": {"segregation_energy_eV": {"r²SCAN": -2.09, "PBEsol": -2.12, "RPBE": -1.89}, "agreement": "The methods agree on the sign. In r²SCAN, PBEsol and RPBE the boundary binds the guest. They span 0.23 eV, or 11% of the largest."}, "cohesion": {"method": "The cell is parted at the weakest cut that was found for the clean boundary (others may be as weak) by 13 Å of vacuum, with a dipole correction, and relaxed. The change in the work of separation is the guest's energy on the faces less that in its lowest form at the boundary (Rice and Wang's measure), so a positive one strengthens it and a negative one embrittles it. This is ideal brittle parting, with no plasticity, and it matters only as far as the guest gathers there. r²SCAN relaxed 4 of the potential's forms on the faces.", "lab_check": "This sort passed its lab check, of the sign of a guest's effect on cohesion in metals. Most of those measurements are loose, and the size of the change is unchecked.", "with_the_guest_in_its_lowest_form_on_or_just_under_either_face": {"form": "in the outermost plane of a face, with one Mo site left empty 2.7 Å away", "r²SCAN": {"site_without_the_guest": {"neighbours": "5 Mo at a mean 2.65 Å"}, "guest_off_that_site_A": 2.67, "guest_to_neighbours_A": {"Mo": [2.02, 2.09, 2.09, 2.14]}, "largest_move_of_the_host_A": 0.27, "guest_Bader_charge_e": -1.39, "change_in_work_function_eV": 0.14, "segregation_energy_eV": -3.08}, "change_in_work_of_separation_eV_per_guest": {"r²SCAN": -0.99, "PBEsol": -0.76, "RPBE": -1.04}, "at_this_coverage": {"r²SCAN": {"J_m2": -0.26, "percent_of_the_clean_work": -5.6}}, "agreement": "The methods agree on the sign. In r²SCAN, PBEsol and RPBE it lowers the work of separation of the boundary. They span 0.28 eV, or 27% of the largest."}, "with_the_guest_left_where_that_cut_finds_it": {"form": "added, 0.4 Å beneath the outermost plane of a face, though open to the vacuum", "r²SCAN": {"guest_to_neighbours_A": {"Mo": [2.11, 2.12, 2.12, 2.14, 2.32]}, "largest_move_of_the_host_A": 0.38, "guest_Bader_charge_e": -1.45, "change_in_work_function_eV": 0.12, "segregation_energy_eV": -2.57}, "change_in_work_of_separation_eV_per_guest": {"r²SCAN": -0.48, "PBEsol": -0.38, "RPBE": -0.53}, "at_this_coverage": {"r²SCAN": {"J_m2": -0.13, "percent_of_the_clean_work": -2.7}}, "agreement": "The methods agree on the sign. In r²SCAN, PBEsol and RPBE it lowers the work of this parting, which isn't the easiest. They span 0.15 eV, or 28% of the largest."}}, "structure": {"about": "The lowest form at the boundary, relaxed in r²SCAN, in Å, from the guest outwards. The boundary is normal to z.", "cell": [[4.456, 6.867, 0.0], [-4.456, 6.867, 0.0], [0.0, 0.0, 28.196]], "atoms": "N 0.00 0.00 0.00; Mo 2.08 -0.10 -0.14; Mo -2.08 -0.10 -0.15; Mo 0.00 2.12 0.03; Mo 0.00 0.34 2.15; Mo 0.00 0.27 -2.17; Mo 0.00 -2.19 1.33; Mo 0.00 -2.29 -1.38; Mo -2.26 -2.67 -0.01; Mo 2.26 -2.67 -0.01; Mo -2.22 2.33 -1.70; Mo 2.23 2.33 -1.70; Mo -2.23 2.36 1.67; Mo 2.24 2.36 1.67; Mo -2.22 -1.81 2.76; Mo 2.22 -1.81 2.76; Mo -2.22 -1.88 -2.80; Mo 2.23 -1.88 -2.80; Mo 0.00 2.75 -3.21; Mo 0.00 2.83 3.20; Mo 2.23 0.67 3.70; Mo -2.23 0.67 3.70; Mo -2.23 0.60 -3.71; Mo 2.24 0.60 -3.71; Mo 0.00 -1.48 4.27; Mo 0.00 -1.55 -4.29; Mo 0.00 -4.79 0.01; Mo 0.00 4.65 -1.38; Mo 0.00 4.71 1.36; Mo 0.00 -4.05 3.19; Mo 0.00 -4.12 -3.20; Mo 0.00 0.95 -5.26; Mo 0.00 1.03 5.25; Mo -2.22 3.12 -4.76; Mo 2.23 3.12 -4.76; Mo -2.22 3.20 4.73; Mo 2.23 3.20 4.73; Mo -2.23 -1.14 5.76; Mo 2.23 -1.13 5.76; Mo -2.22 -1.21 -5.80; Mo 2.23 -1.21 -5.80; Mo 0.00 5.32 -4.29; Mo 0.00 5.40 4.28; Mo 0.00 -6.55 2.13; Mo 0.00 -6.61 -2.13; Mo 0.00 -3.30 6.28; Mo 0.00 -3.39 -6.29; Mo 0.00 3.48 -6.29; Mo 0.00 3.57 6.28; Mo -2.23 1.39 6.76; Mo 2.23 1.39 6.76; Mo -2.22 1.31 -6.79; Mo 2.23 1.31 -6.79; Mo 0.00 -0.76 7.32; Mo 0.00 -0.86 -7.32; Mo 0.00 -5.83 5.25; Mo 0.00 -5.92 -5.27; Mo 0.00 1.67 -8.32; Mo 0.00 1.76 8.31; Mo -2.23 -2.94 7.80; Mo 2.23 -2.94 7.80; Mo -2.23 -3.02 -7.83; Mo 2.23 -3.02 -7.83; Mo -2.23 -0.40 8.83; Mo 2.23 -0.40 8.83; Mo -2.23 -0.49 -8.88; Mo 2.23 -0.49 -8.88; Mo 0.00 6.02 -7.32; Mo 0.00 6.11 7.32; Mo 0.00 -2.56 9.36; Mo 0.00 -2.66 -9.36; Mo 0.00 -5.10 8.31; Mo 0.00 -5.20 -8.32; Mo -2.23 2.10 9.79; Mo 2.23 2.10 9.79; Mo 0.00 4.20 -9.36; Mo -2.23 2.02 -9.84; Mo 2.23 2.02 -9.84; Mo 0.00 4.30 9.36; Mo 0.00 -0.04 10.41; Mo 0.00 -0.14 -10.41; Mo -2.23 -2.18 10.88; Mo 2.23 -2.18 10.88; Mo -2.23 -2.29 -10.91; Mo 2.23 -2.29 -10.91; Mo 0.00 2.45 11.29; Mo 0.00 2.36 -11.32; Mo 0.00 -4.42 11.29; Mo -2.23 0.30 11.95; Mo 2.23 0.30 11.95; Mo 0.00 -4.51 -11.32; Mo -2.23 0.21 -12.00; Mo 2.23 0.21 -12.00; Mo 0.00 6.73 -10.41; Mo 0.00 6.83 10.41; Mo 0.00 -1.89 -12.44; Mo 0.00 -1.75 12.49; Mo -2.23 2.81 12.67; Mo 2.23 2.81 12.67; Mo -2.23 2.72 -12.77; Mo 2.23 2.72 -12.77; Mo 0.00 4.97 -12.44; Mo 0.00 5.12 12.49; Mo 0.00 0.51 -13.61; Mo -2.23 -1.61 14.06; Mo 2.23 -1.61 14.06; Mo 0.00 3.08 14.05; Mo 0.00 -3.79 14.05; Mo 0.00 -6.35 -13.61"}, "run_times": ["relaxations with the learned potential PET-MAD, which propose the guest's sites, 3 runs (108 to 128 atoms): 62 to 221 s each on 16 vCPUs (AMD EPYC, Intel Xeon).", "r²SCAN relaxation, 19 runs (107 to 129 atoms): 151 to 1,205 s each on 8 vCPUs (AMD EPYC, Intel Xeon).", "r²SCAN single point, with a search for lower electronic states, in the DFT code, 6 runs (108 to 129 atoms): 35 to 67 s each on one H200.", "PBEsol stresses of the perfect crystal, for its lattice, in the DFT code (1 atoms): 5 s on 16 vCPUs (AMD EPYC).", "PBEsol single point, with a search for lower electronic states, in the DFT code, 2 runs (128 to 129 atoms): 269 to 284 s each on 16 vCPUs (AMD EPYC).", "RPBE stresses of the perfect crystal, for its lattice, in the DFT code (1 atoms): 4 s on 16 vCPUs (AMD EPYC).", "RPBE single point, with a search for lower electronic states, in the DFT code, 2 runs (128 to 129 atoms): 164 to 181 s each on 16 vCPUs (AMD EPYC).", "r²SCAN single point, with a search for lower electronic states, in the DFT code, 7 runs (108 to 109 atoms): 633 to 2,118 s each on 16 vCPUs (AMD EPYC, Intel Xeon).", "PBEsol single point, with a search for lower electronic states, in the DFT code, 5 runs (108 to 109 atoms): 20 to 37 s each on one H200.", "RPBE single point, with a search for lower electronic states, in the DFT code, 5 runs (108 to 109 atoms): 20 to 33 s each on one H200.", "r²SCAN relaxation, in which at least one calculation stopped for want of memory, 3 runs: 735 to 909 s each on 8 vCPUs (AMD EPYC).", "r²SCAN relaxation, 3 runs (108 atoms): 15 to 20 s each on one H200."]}